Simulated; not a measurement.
{"series": "Ordered monolayers: R–SH → RS* + ½ H₂; bare Ti(0001); 5.39 molecules per nm²", "what_changes": "the tail", "about": "These values are gathered from the members' own records, and the series may have further members that aren't given here. A pair of members is compared in the methods that have both. The methods disagree on it if two put it in opposite orders, each by more than any stated margin, and it's otherwise too close to tell if one is within that margin. Signs are counted likewise. A percentage is null where the mean size is within the margin. Agreement between methods doesn't show that they're right.", "quantities": [{"quantity": "the energy of the equation, per molecule, in eV", "methods_and_checks": ["Plane-wave PAW DFT in VASP 6.6.1, at 0 K with no vibrations. rev-vdW-DF2 relaxed the structures, and r²SCAN+rVV10, optB88-vdW and BEEF-vdW are single points on those. These calculations missed our marks against measured monolayers, as their changes of work function are off by 69 to 87%, mostly too negative, and their energies are unchecked. A second, harder search of 55 random layers found a packing over 0.1 eV lower for 3 of them, by up to 0.3 eV (16%). It moved their changes of work function, which depend strongly on the packing, by about 0.14 eV (12%) on average, and by up to 1.6 eV."], "members": [{"member": "R = butyl", "note": "A run with spin in rev-vdW-DF2, on the relaxations' k-points, kept 3.2 μB a cell, which the values leave out.", "rev-vdW-DF2": -3.06, "r²SCAN+rVV10": -3.28, "optB88-vdW": -3.19, "BEEF-vdW": -2.63}, {"member": "R = octyl", "note": "A run with spin in rev-vdW-DF2, on the relaxations' k-points, kept 3.3 μB a cell, which the values leave out.", "rev-vdW-DF2": -3.39, "r²SCAN+rVV10": -3.63, "optB88-vdW": -3.67, "BEEF-vdW": -2.81}, {"member": "R = dodecyl", "note": "A run with spin in rev-vdW-DF2, on the relaxations' k-points, kept 3.0 μB a cell, which the values leave out.", "rev-vdW-DF2": -3.72, "r²SCAN+rVV10": -3.98, "optB88-vdW": -4.14, "BEEF-vdW": -2.99}, {"member": "R = octadecyl", "note": "A run with spin in rev-vdW-DF2, on the relaxations' k-points, kept 3.1 μB a cell, which the values leave out.", "rev-vdW-DF2": -4.25, "r²SCAN+rVV10": -4.53, "optB88-vdW": -4.89, "BEEF-vdW": -3.32}], "agreement": {"margin": 0.1, "all methods": {"on_each_member's_sign": {"agree": 4, "disagree": 0}, "on_each_pair's_order": {"agree": 6, "disagree": 0}}, "r²SCAN+rVV10 against rev-vdW-DF2": {"on_each_member's_sign": {"agree": 4, "disagree": 0}, "on_each_pair's_order": {"agree": 6, "disagree": 0}, "mean_difference": -0.25, "mean_absolute_difference_as_percent_of_the_mean_size": 6.9, "mean_absolute_difference_in_changes_between_members_as_percent_of_their_mean_size": 5.1}, "optB88-vdW against rev-vdW-DF2": {"on_each_member's_sign": {"agree": 4, "disagree": 0}, "on_each_pair's_order": {"agree": 6, "disagree": 0}, "mean_difference": -0.367, "mean_absolute_difference_as_percent_of_the_mean_size": 10.2, "mean_absolute_difference_in_changes_between_members_as_percent_of_their_mean_size": 42.8}, "BEEF-vdW against rev-vdW-DF2": {"on_each_member's_sign": {"agree": 4, "disagree": 0}, "on_each_pair's_order": {"agree": 6, "disagree": 0}, "mean_difference": 0.668, "mean_absolute_difference_as_percent_of_the_mean_size": 18.5, "mean_absolute_difference_in_changes_between_members_as_percent_of_their_mean_size": 42.3}}}, {"quantity": "the change of work function, in eV", "methods_and_checks": ["Plane-wave PAW DFT in VASP 6.6.1, at 0 K with no vibrations. rev-vdW-DF2 relaxed the structures, and r²SCAN+rVV10, optB88-vdW and BEEF-vdW are single points on those. These calculations missed our marks against measured monolayers, as their changes of work function are off by 69 to 87%, mostly too negative, and their energies are unchecked. A second, harder search of 55 random layers found a packing over 0.1 eV lower for 3 of them, by up to 0.3 eV (16%). It moved their changes of work function, which depend strongly on the packing, by about 0.14 eV (12%) on average, and by up to 1.6 eV."], "members": [{"member": "R = butyl", "note": "A run with spin in rev-vdW-DF2, on the relaxations' k-points, kept 3.2 μB a cell, which the values leave out.", "rev-vdW-DF2": -2.11, "r²SCAN+rVV10": -2.36, "optB88-vdW": -2.07, "BEEF-vdW": -1.99}, {"member": "R = octyl", "note": "A run with spin in rev-vdW-DF2, on the relaxations' k-points, kept 3.3 μB a cell, which the values leave out.", "rev-vdW-DF2": -2.12, "r²SCAN+rVV10": -2.38, "optB88-vdW": -2.08, "BEEF-vdW": -2.01}, {"member": "R = dodecyl", "note": "A run with spin in rev-vdW-DF2, on the relaxations' k-points, kept 3.0 μB a cell, which the values leave out.", "rev-vdW-DF2": -2.13, "r²SCAN+rVV10": -2.38, "optB88-vdW": -2.1, "BEEF-vdW": -2.02}, {"member": "R = octadecyl", "note": "A run with spin in rev-vdW-DF2, on the relaxations' k-points, kept 3.1 μB a cell, which the values leave out.", "rev-vdW-DF2": -2.14, "r²SCAN+rVV10": -2.38, "optB88-vdW": -2.09, "BEEF-vdW": -2.02}], "agreement": {"margin": 0.3, "all methods": {"on_each_member's_sign": {"agree": 4, "disagree": 0}, "on_each_pair's_order": {"agree": 0, "disagree": 0, "too_close_to_tell": 6}}, "r²SCAN+rVV10 against rev-vdW-DF2": {"on_each_member's_sign": {"agree": 4, "disagree": 0}, "on_each_pair's_order": {"agree": 0, "disagree": 0, "too_close_to_tell": 6}, "mean_difference": -0.25, "mean_absolute_difference_as_percent_of_the_mean_size": 11.8, "mean_absolute_difference_in_changes_between_members_as_percent_of_their_mean_size": null}, "optB88-vdW against rev-vdW-DF2": {"on_each_member's_sign": {"agree": 4, "disagree": 0}, "on_each_pair's_order": {"agree": 0, "disagree": 0, "too_close_to_tell": 6}, "mean_difference": 0.04, "mean_absolute_difference_as_percent_of_the_mean_size": 1.9, "mean_absolute_difference_in_changes_between_members_as_percent_of_their_mean_size": null}, "BEEF-vdW against rev-vdW-DF2": {"on_each_member's_sign": {"agree": 4, "disagree": 0}, "on_each_pair's_order": {"agree": 0, "disagree": 0, "too_close_to_tell": 6}, "mean_difference": 0.115, "mean_absolute_difference_as_percent_of_the_mean_size": 5.4, "mean_absolute_difference_in_changes_between_members_as_percent_of_their_mean_size": null}}}]}